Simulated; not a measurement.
{"formula": "LiPa9O20", "space_group": "P-1", "property": "Bader charges", "method": {"name": "r²SCAN, with Bader's analysis of the density", "program": "our DFT code", "known_error": "In our tests on over 100 crystals, our DFT code's and VASP's mean charges of an element differed by 0.01 e in the median, and by about 0.3 e at most, in perchlorates, where our DFT code's match a calculation with all the electrons."}, "notes": ["A Bader charge is not an oxidation state: in a salt it's usually smaller, and in an alloy it also counts how the atoms share the space.", "Our own script averages the atoms' charges, and gives any maximum of the density on a bond between two like atoms of a non-metal or metalloid to those atoms.", "Electrons between the atoms, as in an electride, count as an atom's unless the density has a maximum there.", "The values leave out spin–orbit coupling.", "The remaining notes are on the crystal's structure and ground state.", "Few compounds of Pa have been made, so a missing competing phase is likelier than usual.", "A partly filled 5f shell has several states in r²SCAN, and a calculation can end in one that is up to 0.1 eV per atom above the lowest, with another gap and another ranking of the magnetic orders.", "r²SCAN can give a metal moments that are too large, or that the real one lacks, and can choose the wrong order."], "caution": "The crystal's structure or ground state is in some doubt; see the notes after the results.", "structure": {"cell": {"a": 6.664, "b": 7.688, "c": 8.593, "alpha": 102.92, "beta": 97.37, "gamma": 106.8}, "sites": [["Li", "1a", 0, 0, 0], ["Pa", "1c", 0, 0.5, 0], ["Pa", "2i", 0.1989, 0.3963, 0.3948], ["Pa", "2i", 0.1993, 0.9013, 0.3948], ["Pa", "2i", 0.3925, 0.2953, 0.8028], ["Pa", "2i", 0.4004, 0.8034, 0.8032], ["O", "2i", 0.0496, 0.239, 0.8415], ["O", "2i", 0.0539, 0.7033, 0.8375], ["O", "2i", 0.1469, 0.1712, 0.5487], ["O", "2i", 0.1484, 0.6748, 0.5407], ["O", "2i", 0.2624, 0.6287, 0.2485], ["O", "2i", 0.2651, 0.1312, 0.2619], ["O", "2i", 0.3559, 0.5747, 0.9521], ["O", "2i", 0.3641, 0.0785, 0.9444], ["O", "2i", 0.441, 0.5198, 0.6493], ["O", "2i", 0.4451, 0.0253, 0.6464]], "relaxed_in": "r²SCAN", "starting_structure": "a guess, made by putting other elements into another crystal's structure, and relaxing or resizing it with learned potentials"}, "values": {"mean_charges_e": {"Li": 0.94, "Pa": 2.8, "O": -1.31}, "mean_basin_volumes_Å3": {"Li": 4.0, "Pa": 15.9, "O": 12.7}}, "ground_state": {"method": "r²SCAN", "program": "our DFT code", "energy_above_hull_meV_per_atom": 0, "magnetic_order": "ferromagnetic"}, "notes_on_the_results": {"notes": ["The remaining notes are on the crystal's structure and ground state.", "The ground state's moments on protactinium are the spins alone, without the orbital moments that spin–orbit coupling brings. The real moments on protactinium, and their order, may be quite different, or they may vanish.", "r²SCAN puts the filled 5f levels of protactinium too high and the empty ones too low, which can close a gap, and then makes its magnetic order unreliable. Such salts are usually insulators, so the real crystal may well have a gap.", "Spin–orbit coupling takes the ground state's density of states at the Fermi level from 0.37 to 0.67 per eV per atom. So large a change may come from a sharp peak, and is then unreliable.", "Spin–orbit coupling takes the ground state's largest spin moment from 0.56 to 0.37 μB."]}, "run_times": {"this_property": ["Our DFT code, r²SCAN single point with Bader charges (30 atoms, 576 k-points, spin-polarised): 75 min on 16 vCPUs (Intel Xeon)."]}}